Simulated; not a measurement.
{"material": "Pnma Sb₂Se₃(100) on Fm-3m Mg₂Ge(111)", "family": "junctions of semiconductors and insulators", "design": {"substrate": "Mg2Ge", "film": "Sb2Se3", "fit": 1}, "method": "One abrupt interface between two stoichiometric slabs in vacuum, at 0 K, with the film strained to the substrate. Indices are on the axes of each space group's standard setting. Each crystal was relaxed beforehand in r²SCAN+rVV10 in VASP. The learned potential PET-MAD ranked its faces and endings, and with D3 chose the arrangement, and but for magnetic metals and some other magnets set the film's thinning and inner displacements and each slab's far face, which DFT holds as they are. r²SCAN+rVV10 in our DFT code (PAW, 480 eV, dipole correction) relaxed up to 6 Å on each side of the interface, and the same atoms of each slab alone, for up to three pairs of endings. The values are those of the pair with the highest work of separation less the cost of its two cuts, which is the potential's less what the bare slabs gain in DFT. Band edges are those of the unstrained bulk crystals in HSE06, plus any spin–orbit shift from r²SCAN in VASP, lined up by the atoms' potentials in each slab's middle, and followed to the interface along any field there.", "check_against_measurements": {"summary": "The valence offsets were compared with published measurements on 103 pairs, whatever face was measured, and the conduction offsets on 40, many of them derived from measured gaps. They were 0.91 and 0.93 eV off (root mean square). Half of the valence offsets were within 0.38 eV, but 19 missed by over 1 eV, and the worst by 3.9 eV. Sorted afterwards, those with a face that is said to be made neutral by a partly filled plane, or with a warning of a field, did no better than predicting no change, and those with a gap of over 6 eV were about 1.2 eV off. The work and the dipole are unchecked. About a fifth of the library was added after this comparison: most of its magnets, ordered alloys and semimetals, every crystal of over 24 atoms, and those with Pr, Nd or a noble gas.", "properties": {"valence offset": {"bar": "missed, with a mean error in a change of 0.92 eV, against a bar of 0.35 and 1.76 for predicting no change", "least_change_taken_as_resolved": "0.95 eV"}, "conduction offset": {"bar": "missed, with a mean error in a change of 0.70 eV, against a bar of 0.35 and 1.42 for predicting no change", "least_change_taken_as_resolved": "0.95 eV"}}}, "known_limit": "Our DFT code often warns that a k-mesh, which is shifted off Γ, lacks the crystal's symmetry. For 107 bulk crystals with that warning, the HSE06 gaps were within 0.1 eV of VASP's. Its effect on the slabs is untested.", "warnings": ["Nothing tests how far the two crystals would react in time, or whether this interface could be grown. Other faces, endings or oxygen contents can give very different values."], "caution": "Some of these results are doubtful; see the notes after them.", "substrate": {"formula": "Mg2Ge", "space_group": "Fm-3m", "lattice_lengths_A": [6.343, 6.343, 6.343], "face": "(111)", "cells_in_the_ending": 1, "outer_planes_before_relaxing": "Mg, Ge at 0.9 Å, Mg at 1.8 Å", "on_the_relaxed_bare_face": "each element's outermost atom lies at a depth of 0.0 Å for Mg and 0.7 Å for Ge", "hse06_gap_eV": 0.42, "r2scan_rvv10_gap_without_spin_orbit_coupling_eV": 0.39, "spin_orbit_coupling_included": true, "bare_ionisation_energy_eV": 3.28, "bare_electron_affinity_eV": 2.86}, "film": {"formula": "Sb2Se3", "space_group": "Pnma", "lattice_lengths_A": [11.993, 3.991, 11.636], "face": "(100)", "cells_in_the_ending": 1, "outer_planes_before_relaxing": "Se, SbSe at 0.9 Å, SbSe at 2.0 Å, SbSe at 3.0 Å", "on_the_relaxed_bare_face": "each element's outermost atom lies at a depth of 0.0 Å for Se and 1.0 Å for Sb", "note": "The lattice lengths are the unstrained crystal's, and the bare levels the strained film's.", "hse06_gap_eV": 1.34, "r2scan_rvv10_gap_without_spin_orbit_coupling_eV": 1.12, "spin_orbit_coupling_included": true, "bare_ionisation_energy_eV": 5.45, "bare_electron_affinity_eV": 4.11}, "fit": "2 cells of Sb₂Se₃(100) on 5 of Mg₂Ge(111), with [010] along [1-21], in 87.1 Å² and 185 atoms; the film is strained by −2.7% and −3.6% in the plane and +3.6% along its normal", "values": {"valence_offset_eV": -1.04, "conduction_offset_eV": -0.12, "work_of_separation_J_per_m2": 0.43, "shortest_distance_across_A": 2.59, "interface_dipole_eV": 1.13, "alignment": "between types I and II, as the two conduction edges are nearly level"}, "standard_errors": {}, "definitions": {"valence_offset_eV": "The film's valence edge less the substrate's.", "conduction_offset_eV": "The film's conduction edge less the substrate's.", "work_of_separation_J_per_m2": "The energy to part the interface into two relaxed slabs, with the film still strained.", "shortest_distance_across_A": "The shortest distance between an atom of the substrate and one of the film.", "interface_dipole_eV": "How far joining raises the film's levels against the substrate's, from where a common vacuum level puts them."}, "search": ["the learned potential PET-MAD, with D3's dispersion, relaxed 32 placings, and has a work of separation of 0.55 J/m² for this one", "Mg₂Ge ends, before relaxing and in one cell of its face, in Mg, Ge at 0.9 Å, Mg at 1.8 Å", "Sb₂Se₃ ends, before relaxing and in one cell of its face, in Se, SbSe at 0.9 Å, SbSe at 2.0 Å, SbSe at 3.0 Å"], "other_endings": [], "bonding": "shortest distance across 2.59 Å (Se–Mg, the film's atom first); contacts within 1.17 times their covalent radii and 0.7 Å of both atoms' shortest: Se–Mg 4.6 per nm² at 2.59–2.98 Å, Sb–Mg 1.1 per nm² at 3.00 Å", "structure": {"cell_A": [[0.0, 7.768, 0.0], [-11.212, -3.884, 0.0], [0.0, 0.0, 64.0]], "symbols": "Mg Ge Mg Mg Ge Mg Mg Ge Mg Mg Ge Mg Mg Ge Mg Mg Ge Mg Mg Ge Mg Mg Ge Mg Mg Ge Mg Mg Ge Mg Mg Ge Mg Mg Ge Mg Mg Ge Mg Mg Ge Mg Mg Ge Mg Mg Ge Mg Mg Ge Mg Mg Ge Mg Mg Ge Mg Mg Ge Mg Mg Ge Mg Mg Ge Mg Mg Ge Mg Mg Ge Mg Mg Ge Mg Mg Ge Mg Mg Ge Mg Mg Ge Mg Mg Ge Mg Mg Ge Mg Mg Ge Mg Mg Ge Mg Mg Ge Mg Mg Ge Mg Mg Ge Mg Se Sb Se Se Sb Sb Se Se Sb Se Se Sb Se Se Sb Sb Se Se Sb Se Se Sb Se Se Sb Sb Se Se Sb Se Se Sb Se Se Sb Sb Se Se Sb Se Se Sb Se Se Sb Sb Se Se Sb Se Se Sb Se Se Sb Sb Se Se Sb Se Se Sb Se Se Sb Sb Se Se Sb Se Se Sb Se Se Sb Sb Se Se Sb Se", "substrate_atoms": 105, "positions_from_the_learned_potential_A": [[-8.97, 2.59, 7.07], [-8.97, -0.0, 7.77], [-6.73, 1.3, 8.77], [-8.97, -0.0, 10.57], [-6.73, 1.29, 11.51], [-8.97, 2.59, 12.41], [-6.73, 1.29, 14.24], [-8.97, 2.59, 15.15], [-8.97, 0.0, 16.07], [-8.97, 2.59, 17.9], [-8.97, 0.0, 18.81], [-6.73, 1.29, 19.73], [-8.97, 0.0, 21.56], [-6.73, 1.29, 22.48], [-8.97, 2.59, 23.39], [-6.73, 1.29, 25.22], [-8.98, 2.58, 26.12], [-8.99, -0.02, 27.11], [-8.96, 2.59, 28.9], [-8.98, -0.01, 29.89], [-6.66, 1.28, 30.58], [-4.49, 2.59, 7.07], [-4.49, -0.0, 7.77], [-2.24, 1.3, 8.77], [-4.48, -0.0, 10.57], [-2.24, 1.29, 11.51], [-4.48, 2.59, 12.41], [-2.24, 1.29, 14.24], [-4.48, 2.59, 15.15], [-4.48, 0.0, 16.07], [-4.48, 2.59, 17.9], [-4.48, 0.0, 18.81], [-2.24, 1.29, 19.73], [-4.48, 0.0, 21.56], [-2.24, 1.29, 22.48], [-4.48, 2.59, 23.39], [-2.24, 1.29, 25.22], [-4.47, 2.6, 26.1], [-4.48, 0.01, 27.06], [-4.45, 2.59, 28.89], [-4.48, -0.02, 29.74], [-2.36, 1.25, 30.92], [-6.73, -1.29, 7.07], [-6.73, 3.88, 7.77], [-4.48, 5.18, 8.77], [-6.73, 3.88, 10.57], [-4.48, 5.18, 11.51], [-6.73, -1.29, 12.41], [-4.48, 5.18, 14.24], [-6.73, -1.29, 15.15], [-6.73, 3.88, 16.07], [-6.73, -1.29, 17.9], [-6.73, 3.88, 18.81], [-4.48, 5.18, 19.73], [-6.73, 3.88, 21.56], [-4.48, 5.18, 22.48], [-6.73, -1.29, 23.39], [-4.48, 5.18, 25.22], [-6.74, -1.28, 26.09], [-6.73, 3.89, 27.03], [-6.68, -1.32, 28.86], [-6.72, 3.9, 29.69], [-4.53, 5.15, 30.92], [-0.0, 2.59, 7.07], [-0.0, -0.0, 7.77], [-8.97, -2.59, 8.77], [-11.21, 3.88, 10.57], [-8.97, -2.59, 11.51], [-0.0, 2.59, 12.41], [-8.97, -2.59, 14.24], [-11.21, -1.29, 15.15], [0.0, 0.0, 16.07], [-11.21, -1.29, 17.9], [0.0, 0.0, 18.81], [-8.97, -2.59, 19.73], [0.0, 0.0, 21.56], [-8.97, -2.59, 22.48], [-11.21, -1.29, 23.39], [-8.97, -2.59, 25.22], [-0.0, 2.58, 26.14], [-0.01, 7.75, 27.12], [-0.06, 2.54, 28.97], [-0.02, 7.76, 29.92], [-8.95, -2.63, 30.63], [-2.24, 6.47, 7.07], [-2.24, 3.88, 7.77], [-11.21, 1.3, 8.77], [-2.24, 3.88, 10.57], [-11.21, 1.29, 11.51], [-2.24, 6.47, 12.41], [-0.0, 5.18, 14.24], [-2.24, 6.47, 15.15], [-2.24, 3.88, 16.07], [-2.24, 6.47, 17.9], [-2.24, 3.88, 18.81], [-0.0, 5.18, 19.73], [-2.24, 3.88, 21.56], [0.0, 5.18, 22.48], [-2.24, 6.47, 23.39], [0.0, 5.18, 25.22], [-2.24, 6.47, 26.12], [-2.23, 3.89, 27.11], [-2.3, 6.47, 28.95], [-2.26, 3.86, 29.88], [-0.02, 5.17, 30.59], [-0.7, 0.52, 56.93], [-2.37, 2.47, 55.97], [-8.84, -1.42, 56.05], [-4.4, 4.41, 54.72], [-10.14, -3.36, 54.79], [-6.53, -1.41, 53.76], [-1.33, 2.47, 53.6], [-8.03, 4.41, 52.63], [-3.24, 4.41, 52.4], [-5.07, -1.42, 51.53], [-10.68, -3.36, 50.54], [-8.89, -1.42, 49.73], [-2.34, 2.46, 49.54], [-6.96, 4.42, 48.53], [-0.97, 0.51, 48.3], [-4.74, -1.43, 47.56], [-9.96, -1.43, 47.33], [-3.36, 4.4, 46.33], [-8.03, 4.4, 46.14], [-6.24, -1.44, 45.32], [-0.64, 0.51, 44.32], [-2.43, 2.46, 43.51], [-8.98, -1.43, 43.32], [-4.35, 4.39, 42.31], [-10.34, -3.37, 42.08], [-6.57, -1.42, 41.35], [-1.36, 2.47, 41.12], [-7.95, 4.4, 40.11], [-3.28, 4.39, 39.92], [-5.07, -1.42, 39.1], [-10.66, -3.35, 38.16], [-8.61, -1.4, 37.29], [-2.33, 2.52, 37.01], [-6.72, 4.48, 35.95], [-0.89, 0.53, 35.93], [-4.79, -1.45, 34.93], [-9.89, -1.48, 34.95], [-3.34, 4.52, 33.57], [-8.15, 4.45, 33.65], [-6.36, -1.38, 32.78], [-0.7, 4.41, 56.93], [-2.37, 6.35, 55.97], [-8.84, 2.47, 56.05], [-4.4, 0.53, 54.72], [-10.14, 0.52, 54.79], [-6.53, 2.47, 53.76], [-1.33, 6.35, 53.6], [-8.03, 0.53, 52.63], [-3.24, 0.53, 52.4], [-5.07, 2.47, 51.53], [-10.68, 0.53, 50.54], [-8.89, 2.46, 49.73], [-2.34, 6.34, 49.54], [-6.96, 0.53, 48.53], [-0.97, 4.4, 48.3], [-4.74, 2.46, 47.56], [-9.96, 2.45, 47.33], [-3.36, 0.52, 46.33], [-8.03, 0.52, 46.14], [-6.24, 2.44, 45.32], [-0.64, 4.39, 44.32], [-2.43, 6.35, 43.51], [-8.98, 2.46, 43.32], [-4.35, 0.51, 42.31], [-10.34, 0.51, 42.08], [-6.57, 2.46, 41.35], [-1.36, 6.35, 41.12], [-7.95, 0.52, 40.11], [-3.28, 0.51, 39.92], [-5.07, 2.47, 39.1], [-10.57, 0.52, 38.05], [-8.86, 2.51, 37.45], [-2.39, 6.33, 37.0], [-6.97, 0.55, 36.14], [-0.91, 4.46, 35.88], [-4.36, 2.39, 34.79], [-9.86, 2.54, 34.94], [-2.94, 0.63, 33.51], [-8.18, 0.56, 33.8], [-6.37, 2.42, 32.92]], "relaxed_positions_A": [[-8.97, 2.59, 7.07], [-8.97, -0.0, 7.77], [-6.73, 1.3, 8.77], [-8.97, -0.0, 10.57], [-6.73, 1.29, 11.51], [-8.97, 2.59, 12.41], [-6.73, 1.29, 14.24], [-8.97, 2.59, 15.15], [-8.97, 0.0, 16.07], [-8.97, 2.59, 17.9], [-8.97, 0.0, 18.81], [-6.73, 1.29, 19.73], [-8.97, 0.0, 21.56], [-6.73, 1.29, 22.48], [-8.97, 2.59, 23.39], [-6.73, 1.29, 25.22], [-8.98, 2.58, 26.14], [-8.98, -0.01, 27.1], [-8.99, 2.58, 28.93], [-8.97, -0.02, 29.89], [-6.65, 1.26, 30.51], [-4.49, 2.59, 7.07], [-4.49, -0.0, 7.77], [-2.24, 1.3, 8.77], [-4.48, -0.0, 10.57], [-2.24, 1.29, 11.51], [-4.48, 2.59, 12.41], [-2.24, 1.29, 14.24], [-4.48, 2.59, 15.15], [-4.48, 0.0, 16.07], [-4.48, 2.59, 17.9], [-4.48, 0.0, 18.81], [-2.24, 1.29, 19.73], [-4.48, 0.0, 21.56], [-2.24, 1.29, 22.48], [-4.48, 2.59, 23.39], [-2.24, 1.29, 25.22], [-4.49, 2.6, 26.13], [-4.47, 0.0, 27.07], [-4.41, 2.59, 28.92], [-4.46, -0.03, 29.76], [-2.33, 1.27, 30.92], [-6.73, -1.29, 7.07], [-6.73, 3.88, 7.77], [-4.48, 5.18, 8.77], [-6.73, 3.88, 10.57], [-4.48, 5.18, 11.51], [-6.73, -1.29, 12.41], [-4.48, 5.18, 14.24], [-6.73, -1.29, 15.15], [-6.73, 3.88, 16.07], [-6.73, -1.29, 17.9], [-6.73, 3.88, 18.81], [-4.48, 5.18, 19.73], [-6.73, 3.88, 21.56], [-4.48, 5.18, 22.48], [-6.73, -1.29, 23.39], [-4.48, 5.18, 25.22], [-6.74, -1.29, 26.12], [-6.74, 3.89, 27.02], [-6.68, -1.33, 28.89], [-6.72, 3.89, 29.74], [-4.47, 5.19, 30.91], [-0.0, 2.59, 7.07], [-0.0, -0.0, 7.77], [-8.97, -2.59, 8.77], [-11.21, 3.88, 10.57], [-8.97, -2.59, 11.51], [0.0, 2.59, 12.41], [-8.97, -2.59, 14.24], [-11.21, -1.29, 15.15], [0.0, 0.0, 16.07], [-11.21, -1.29, 17.9], [0.0, 0.0, 18.81], [-8.97, -2.59, 19.73], [0.0, 0.0, 21.56], [-8.97, -2.59, 22.48], [-11.21, -1.29, 23.39], [-8.97, -2.59, 25.22], [0.0, 2.58, 26.15], [-0.02, 7.76, 27.1], [-0.06, 2.54, 28.97], [-0.04, 7.75, 29.89], [-9.0, -2.62, 30.66], [-2.24, 6.47, 7.07], [-2.24, 3.88, 7.77], [-11.21, 1.3, 8.77], [-2.24, 3.88, 10.57], [-11.21, 1.29, 11.51], [-2.24, 6.47, 12.41], [0.0, 5.18, 14.24], [-2.24, 6.47, 15.15], [-2.24, 3.88, 16.07], [-2.24, 6.47, 17.9], [-2.24, 3.88, 18.81], [0.0, 5.18, 19.73], [-2.24, 3.88, 21.56], [0.0, 5.18, 22.48], [-2.24, 6.47, 23.39], [0.0, 5.18, 25.22], [-2.23, 6.47, 26.12], [-2.23, 3.9, 27.11], [-2.28, 6.47, 28.92], [-2.25, 3.87, 29.89], [-0.03, 5.17, 30.63], [-0.61, 0.56, 56.96], [-2.27, 2.5, 55.99], [-8.74, -1.38, 56.07], [-4.31, 4.45, 54.74], [-10.04, -3.32, 54.82], [-6.44, -1.38, 53.78], [-1.24, 2.51, 53.62], [-7.94, 4.45, 52.65], [-3.15, 4.45, 52.42], [-4.97, -1.38, 51.56], [-10.58, -3.32, 50.57], [-8.79, -1.38, 49.75], [-2.24, 2.5, 49.56], [-6.87, 4.45, 48.55], [-0.88, 0.55, 48.32], [-4.65, -1.39, 47.58], [-9.86, -1.39, 47.36], [-3.27, 4.44, 46.35], [-7.94, 4.44, 46.16], [-6.15, -1.4, 45.34], [-0.54, 0.55, 44.34], [-2.33, 2.5, 43.54], [-8.88, -1.39, 43.34], [-4.26, 4.43, 42.33], [-10.25, -3.33, 42.1], [-6.48, -1.38, 41.37], [-1.27, 2.51, 41.14], [-7.85, 4.44, 40.14], [-3.18, 4.43, 39.94], [-4.97, -1.38, 39.12], [-10.63, -3.38, 38.2], [-8.4, -1.48, 37.13], [-2.31, 2.49, 37.05], [-6.46, 4.46, 36.04], [-0.88, 0.5, 35.96], [-4.8, -1.51, 35.02], [-9.79, -1.55, 34.88], [-3.29, 4.54, 33.57], [-8.06, 4.43, 33.42], [-6.32, -1.41, 32.74], [-0.61, 4.45, 56.96], [-2.27, 6.39, 55.99], [-8.74, 2.51, 56.07], [-4.31, 0.57, 54.74], [-10.04, 0.56, 54.82], [-6.44, 2.51, 53.78], [-1.24, 6.39, 53.62], [-7.94, 0.57, 52.65], [-3.15, 0.56, 52.42], [-4.97, 2.51, 51.56], [-10.58, 0.57, 50.57], [-8.79, 2.5, 49.75], [-2.24, 6.38, 49.56], [-6.87, 0.57, 48.55], [-0.88, 4.44, 48.32], [-4.65, 2.5, 47.58], [-9.86, 2.49, 47.36], [-3.27, 0.56, 46.35], [-7.94, 0.56, 46.16], [-6.15, 2.48, 45.34], [-0.54, 4.43, 44.34], [-2.33, 6.39, 43.54], [-8.88, 2.5, 43.34], [-4.26, 0.55, 42.33], [-10.25, 0.55, 42.1], [-6.48, 2.5, 41.37], [-1.27, 6.39, 41.14], [-7.85, 0.56, 40.14], [-3.18, 0.55, 39.94], [-4.97, 2.51, 39.12], [-10.5, 0.41, 38.05], [-8.95, 2.47, 37.39], [-2.31, 6.26, 37.02], [-6.92, 0.56, 36.08], [-0.81, 4.4, 35.87], [-4.26, 2.38, 34.74], [-9.91, 2.49, 34.91], [-2.8, 0.65, 33.48], [-8.15, 0.54, 33.74], [-6.27, 2.36, 32.83]], "largest_force_eV_per_A": 0.049}, "notes_on_the_results": {"warnings": ["The joined cell has next to no gap in r²SCAN, so the offsets depend on how the states there are filled."]}, "run_times": ["structure search with the learned potential PET-MAD and D3 (185 atoms): 378 s on 16 vCPUs (AMD EPYC).", "r²SCAN+rVV10 potentials and edges of a bulk crystal in our DFT code, 2 runs (3 to 20 atoms): 4 to 27 s each on 16 vCPUs (AMD EPYC).", "HSE06 band edges of a bulk crystal in our DFT code, 2 runs (3 to 20 atoms): 9 to 43 s each on 16 vCPUs (AMD EPYC).", "r²SCAN+rVV10 relaxation of a slab in our DFT code, 3 runs (80 to 185 atoms): 61 to 2,053 s each on 16 vCPUs (AMD EPYC, Intel Xeon).", "r²SCAN+rVV10 single point of a slab in our DFT code, 3 runs (80 to 185 atoms): 84 to 529 s each on 16 vCPUs (Intel Xeon)."]}